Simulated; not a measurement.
{"subject": "Diffusion of the Mo interstitial along the coincidence interface of tetragonal MoSi2(110) with Si-terminated 3C-SiC(111)", "series": ["Interstitials diffusing along the coincidence interface of tetragonal MoSi2(110) with Si-terminated 3C-SiC(111), in which the moving element changes", "Diffusion of the Mo interstitial along interfaces of MoSi2 (C11b), in which the liner or cap changes"], "method": "Plane-wave PAW r²SCAN, at a cutoff of 450 eV, with no spin–orbit coupling, zero-point energy, tunnelling or entropy. The periodic cell has 144 sites and one defect, 9.0 Å from its images. Its size is fixed, as are the atoms at its second interface, 13.5 Å away through the MoSi2 and 10.5 Å on the other side. The perfect crystal's cell has 81 sites, and meshes that are about as dense. The perfect crystal's lowest form was also relaxed in r²SCAN in a cell of 432 sites. That changes its lowest energy by -0.38 eV in r²SCAN, -0.35 eV in PBEsol and -0.33 eV in RPBE, and the segregation energies count from there. The perfect crystal's barriers are still the smaller cell's. A learned potential proposed the defect's forms and the hops between them, some of several atoms at once, from 4.5 Å into the MoSi2, where heights are negative, to 1.0 Å beyond the interface. An optimiser of ours then relaxed on r²SCAN's forces the forms that might be lowest, and the forms and saddles of the lowest routes, aiming at 0.03 eV/Å, on 6 k-points and with a Gaussian smearing of 0.25 eV. Those runs had no spin. Hops in which atoms pass from site to site in a ring round the cell, or that take an antisite about half its width from the rest of the defect, were left out. Each relaxed hop was traced from end to end, in steps that move no atom by more than about 1 Å, so a short one may have no points but its ends and its top. No frequencies were calculated. Each energy is a single point on 35 k-points, with a search for lower electronic states, extrapolated from a smearing of 0.15 eV. There the program solves a few k-points and interpolates to the rest, and the search's trials take a coarser mesh. The other methods are such single points on r²SCAN's deciding structures, on 35 k-points, scaled to their own volume of MoSi2: PBEsol (390 eV, lengths × 0.9978) and RPBE (390 eV, lengths × 1.0101). Lengths, charges and moments are r²SCAN's. A route is a chain of hops that carries the defect on without end, at least partly along the named direction, and its migration barrier is its highest point over that defect's lowest form. Forms with Mo on the other element's site, beside an extra atom of that, were sought too, and a barrier counts from one if it's lowest. Hops to them weren't sought systematically, though any that turned up count, and that atom wasn't followed away. The clean interface has the crystal's composition, and a strongly bound defect may mean that a real one doesn't. Each migration barrier counts from the lowest state in its own cell, so where the interface binds the mover it can have a higher one than the crystal and still carry more.", "known_errors": "In random cases without a gap, a second search, twice as hard and on another potential, changed the easiest direction's value by 0.03 eV on average (2% of the mean value), and by over 0.1 eV in 4 of 32, and the other direction's by 0.02 eV on average (1% of the mean value), and by over 0.1 eV in 3 of 32. In tests, mostly of metals' grain boundaries, a new search in a cell of about twice the area changed the easiest direction's value by 0.15 eV on average (8% of the mean value), and by over 0.1 eV in 7 of 12, and the other direction's by 0.13 eV on average (6% of the mean value), and by over 0.1 eV in 3 of 11. One ordered boundary or interface at 0 K isn't a real one, which is more disordered and has many routes. In MoSi2 and WSi2 a defect's energy can converge slowly with the cell's size. So a weak binding's sign may differ at a lower coverage. ", "lab_check": "This sort missed its lab check, of activation energies along wires' interfaces. Differences between liners or caps were off by 0.39 eV, or 128% of their measured size. Real liners and caps are often amorphous, and ours are crystals.", "clean_interface": {"method": "r²SCAN", "surface_cells_of_wire_and_partner": [4, 9], "angle_between_their_shortest_lattice_vectors_deg": 0.1, "wire_strain_percent": 0, "partner_principal_strains_percent": [-2.0, -2.3], "wire_thickness_A": 13.5, "partner_thickness_A": 10.5, "wire_atoms_in_a_full_layer": 12, "wire_atoms_added_at_the_interface": 0, "wires_outer_layers": [{"atoms": 12, "spacing_from_the_partners_first_layer_A": 2.42}], "pairs_across_the_interface": {"Mo-C": {"shortest_A": 3.04}, "Mo-Si": {"shortest_A": 2.52, "within_3.18_A": {"pairs_per_nm2": 9.9, "mean_A": 2.78}}, "Si-C": {"shortest_A": 3.09}, "Si-Si": {"shortest_A": 2.34, "within_2.66_A": {"pairs_per_nm2": 2.8, "mean_A": 2.4}}}, "work_of_separation_J_m2": 3.28, "work_of_parting_one_layer_within_the_wire_J_m2": 4.05, "found_by": "learned potentials' searches over translations and the number of the wire's formula units, with the lowest forms relaxed in r²SCAN. The orientation and termination were chosen, and the interface was kept sharp."}, "doubts": ["Some of these results are doubtful; see the notes after them."], "in_the_perfect_crystal": [{"defect": "the Mo interstitial", "searched": {"PET-MAD": {"starts": 139, "forms": 4, "paths": 964}, "r²SCAN": {"forms": 5, "paths": 8, "further_tops_looked_at": 7}}, "forms": [{"form": "A", "atoms_between_sites": ["Mo", "Si"], "Mo_atom_farthest_off_a_site": {"neighbours_A": {"Si": [2.34, 2.35, 2.35, 2.38, 2.76], "Mo": [2.48, 2.48, 2.82]}, "next_atom_beyond_those_A": 3.3, "Voronoi_volume_A3": 13.0, "from_the_nearest_Mo_site_A": 2.22}, "host_atoms_well_off_their_sites": 2, "over_the_lowest_form_eV": {"r²SCAN": 0.0}}, {"form": "B", "antisites": ["Mo on Si"], "atoms_between_sites": ["Si", "Si"], "Mo_atom_farthest_off_a_site": {"neighbours_A": {"Si": [2.49, 2.56, 2.76, 2.76, 2.89, 2.89, 2.98], "Mo": [2.59, 2.6, 2.77, 2.77, 2.97]}, "next_atom_beyond_those_A": 3.25, "Voronoi_volume_A3": 14.7, "from_the_nearest_Mo_site_A": 2.32}, "host_atoms_well_off_their_sites": 2, "over_the_lowest_form_eV": {"r²SCAN": 0.96}}, {"form": "C", "antisites": ["Mo on Si"], "atoms_between_sites": ["Si"], "Mo_atom_farthest_off_a_site": {"neighbours_A": {"Mo": [2.57, 2.75, 2.75, 2.76, 2.76], "Si": [2.57, 2.58, 2.62, 2.63, 2.63, 2.63, 2.7, 3.21, 3.22]}, "next_atom_beyond_those_A": 4.05, "Voronoi_volume_A3": 13.3, "from_the_nearest_Mo_site_A": 2.49, "moment_muB": 0.65}, "host_atoms_well_off_their_sites": 2, "over_the_lowest_form_eV": {"r²SCAN": 0.97}}, {"form": "D", "atoms_between_sites": ["Mo", "Si", "Si"], "Mo_atom_farthest_off_a_site": {"neighbours_A": {"Si": [2.11, 2.11, 2.63, 2.63, 2.63, 2.63], "Mo": [2.49, 2.49]}, "next_atom_beyond_those_A": 3.17, "Voronoi_volume_A3": 12.2, "from_the_nearest_Mo_site_A": 2.26, "Bader_charge_e": -0.87}, "host_atoms_well_off_their_sites": 1, "over_the_lowest_form_eV": {"r²SCAN": 1.38}}], "main_hops": [{"hop": 1, "between_forms": ["A", "A"], "atoms_that_move_A": [["Si", 1.44], ["Si", 1.44], ["Mo", 1.35]], "Si_at_the_top": {"neighbours_A": {"Mo": [2.27, 2.42, 2.42, 2.51], "Si": [2.35, 2.35, 2.54, 2.74]}, "next_atom_beyond_those_A": 3.19, "Voronoi_volume_A3": 12.5, "Bader_charge_e": 0.15}, "top_over_its_two_ends_eV": {"r²SCAN": [0.81, 0.81]}, "top_over_the_lowest_form_eV": {"r²SCAN": 0.81}}, {"hop": 2, "between_forms": ["A", "A"], "atoms_that_move_A": [["Si", 1.93], ["Mo", 1.31]], "Si_at_the_top": {"neighbours_A": {"Mo": [2.12, 2.17], "Si": [2.25]}, "next_atom_beyond_those_A": 2.55, "Voronoi_volume_A3": 11.7, "Bader_charge_e": 0.57}, "top_over_its_two_ends_eV": {"r²SCAN": [1.38, 1.38]}, "top_over_the_lowest_form_eV": {"r²SCAN": 1.38}}], "lowest_route_in_any_direction": {"hops_in_a_repeat": 3, "repeat_A": 3.2, "highest_hop": 2, "migration_barrier_eV": {"r²SCAN": 1.38, "PBEsol": 1.23, "RPBE": 1.26}}}], "at_the_interface": [{"defect": "the Mo interstitial", "searched": {"PET-MAD": {"starts": 360, "forms": 124, "paths": 633}, "r²SCAN": {"forms": 21, "paths": 10, "further_tops_looked_at": 27}}, "forms": [{"form": "A", "antisites": ["Si on Mo"], "atoms_between_sites": ["Mo", "Mo", "Si", "Si"], "Mo_atom_farthest_off_a_site": {"height_A": -0.47, "neighbours_A": {"Si": [2.35, 2.45, 2.46, 2.5, 2.54, 2.56, 2.59], "C": [2.39]}, "next_atom_beyond_those_A": 3.18, "Voronoi_volume_A3": 13.8, "from_the_nearest_Mo_site_A": 2.31, "Bader_charge_e": 0.08}, "host_atoms_well_off_their_sites": 5, "over_the_lowest_form_eV": {"r²SCAN": 0.0}}, {"form": "B", "atoms_between_sites": ["Mo", "Si"], "Mo_atom_farthest_off_a_site": {"height_A": -0.4, "neighbours_A": {"C": [2.24], "Si": [2.37, 2.45, 2.47, 2.55, 2.59, 2.62], "Mo": [2.47]}, "next_atom_beyond_those_A": 3.02, "Voronoi_volume_A3": 13.4, "from_the_nearest_Mo_site_A": 2.44}, "host_atoms_well_off_their_sites": 2, "over_the_lowest_form_eV": {"r²SCAN": 0.1}}, {"form": "C", "atoms_between_sites": ["Mo", "Mo", "Si", "Si", "Si"], "Mo_atom_farthest_off_a_site": {"height_A": -0.45, "neighbours_A": {"Si": [2.37, 2.42, 2.44, 2.47, 2.5, 2.59, 2.61], "C": [2.38]}, "next_atom_beyond_those_A": 3.13, "Voronoi_volume_A3": 13.6, "from_the_nearest_Mo_site_A": 2.11, "Bader_charge_e": 0.04}, "host_atoms_well_off_their_sites": 5, "over_the_lowest_form_eV": {"r²SCAN": 0.1}}, {"form": "D", "atoms_between_sites": ["Mo", "Si"], "Mo_atom_farthest_off_a_site": {"height_A": -0.34, "neighbours_A": {"C": [2.28], "Si": [2.35, 2.38, 2.43, 2.49, 2.61, 2.68], "Mo": [2.46]}, "next_atom_beyond_those_A": 3.02, "Voronoi_volume_A3": 13.3, "from_the_nearest_Mo_site_A": 2.19}, "host_atoms_well_off_their_sites": 2, "over_the_lowest_form_eV": {"r²SCAN": 0.68}}, {"form": "E", "atoms_between_sites": ["Mo", "Si"], "Mo_atom_farthest_off_a_site": {"height_A": -0.35, "neighbours_A": {"C": [2.29], "Si": [2.34, 2.35, 2.42, 2.56, 2.62, 2.71], "Mo": [2.48]}, "next_atom_beyond_those_A": 2.97, "Voronoi_volume_A3": 13.4, "from_the_nearest_Mo_site_A": 2.44}, "host_atoms_well_off_their_sites": 2, "over_the_lowest_form_eV": {"r²SCAN": 0.94}}, {"form": "F", "atoms_between_sites": ["Mo", "Si"], "Mo_atom_farthest_off_a_site": {"height_A": -0.38, "neighbours_A": {"Si": [2.31, 2.38, 2.43, 2.52, 2.62, 2.84], "C": [2.46], "Mo": [2.59]}, "next_atom_beyond_those_A": 3.0, "Voronoi_volume_A3": 13.6, "from_the_nearest_Mo_site_A": 2.31}, "host_atoms_well_off_their_sites": 2, "over_the_lowest_form_eV": {"r²SCAN": 1.13}}, {"form": "G", "atoms_between_sites": ["Mo", "Si"], "Mo_atom_farthest_off_a_site": {"height_A": -0.26, "neighbours_A": {"C": [2.28], "Mo": [2.31], "Si": [2.35, 2.38, 2.41, 2.52, 2.54, 2.72]}, "next_atom_beyond_those_A": 3.22, "Voronoi_volume_A3": 13.1, "from_the_nearest_Mo_site_A": 1.86, "Bader_charge_e": -0.12}, "host_atoms_well_off_their_sites": 2, "over_the_lowest_form_eV": {"r²SCAN": 1.29}}, {"form": "H", "atoms_between_sites": ["Mo", "Mo", "Si"], "Mo_atom_farthest_off_a_site": {"height_A": -1.79, "neighbours_A": {"Si": [2.3, 2.43, 2.51, 2.61, 2.68], "Mo": [2.41, 2.52]}, "next_atom_beyond_those_A": 2.96, "Voronoi_volume_A3": 13.5, "from_the_nearest_Mo_site_A": 1.82}, "host_atoms_well_off_their_sites": 2, "over_the_lowest_form_eV": {"r²SCAN": 1.54}}, {"form": "I", "atoms_between_sites": ["Mo", "Si", "Si", "Si"], "Mo_atom_farthest_off_a_site": {"height_A": -0.4, "neighbours_A": {"C": [2.31], "Si": [2.33, 2.39, 2.46, 2.62, 2.64, 2.66], "Mo": [2.52]}, "next_atom_beyond_those_A": 2.98, "Voronoi_volume_A3": 13.9, "from_the_nearest_Mo_site_A": 2.45}, "host_atoms_well_off_their_sites": 2, "over_the_lowest_form_eV": {"r²SCAN": 1.77}}], "main_hops": [{"hop": 1, "between_forms": ["H", "I"], "atoms_that_move_A": [["Mo", 1.78], ["Si", 1.76], ["Si", 1.32], ["Mo", 1.11], ["Si", 1.1], ["Si", 0.93], ["Si", 0.82]], "Mo_at_the_top": {"height_A": -1.14, "neighbours_A": {"Si": [2.42, 2.53, 2.57, 2.62, 2.77], "Mo": [2.49, 2.72, 2.77, 2.82]}, "next_atom_beyond_those_A": 3.11, "Voronoi_volume_A3": 14.3, "moment_muB": 0.5}, "top_over_its_two_ends_eV": {"r²SCAN": [0.86, 0.63]}, "top_over_the_lowest_form_eV": {"r²SCAN": 2.4}}, {"hop": 2, "between_forms": ["H", "F"], "atoms_that_move_A": [["Mo", 1.81], ["Mo", 1.57], ["Si", 1.39], ["Si", 1.17]], "Mo_at_the_top": {"height_A": -0.28, "neighbours_A": {"C": [2.31], "Mo": [2.31], "Si": [2.35, 2.38, 2.41, 2.43]}, "next_atom_beyond_those_A": 2.69, "Voronoi_volume_A3": 13.4}, "top_over_its_two_ends_eV": {"r²SCAN": [0.86, 1.27]}, "top_over_the_lowest_form_eV": {"r²SCAN": 2.4}}, {"hop": 3, "between_forms": ["D", "E"], "atoms_that_move_A": [["Si", 2.03]], "Si_at_the_top": {"height_A": -2.13, "neighbours_A": {"Si": [2.12, 2.51, 2.61], "Mo": [2.21, 2.3, 2.32]}, "next_atom_beyond_those_A": 2.72, "Voronoi_volume_A3": 12.0}, "top_over_its_two_ends_eV": {"r²SCAN": [1.78, 1.52]}, "top_over_the_lowest_form_eV": {"r²SCAN": 2.46}}, {"hop": 4, "between_forms": ["G", "C"], "atoms_that_move_A": [["Mo", 2.0], ["Si", 1.77], ["Si", 1.75], ["Si", 1.31]], "Mo_at_the_top": {"height_A": -0.83, "neighbours_A": {"Si": [2.27, 2.41, 2.52, 2.52, 2.76, 2.81], "Mo": [2.69], "C": [2.79]}, "next_atom_beyond_those_A": 2.97, "Voronoi_volume_A3": 14.4, "Bader_charge_e": -0.05}, "top_over_its_two_ends_eV": {"r²SCAN": [1.23, 2.43]}, "top_over_the_lowest_form_eV": {"r²SCAN": 2.52}}], "lowest_route_along_[-111]": {"highest_hop": 4, "migration_barrier_eV": {"r²SCAN": 2.52, "PBEsol": 2.4, "RPBE": 2.26}}, "lowest_route_along_the_normal_to_[-111]": {"highest_hop": 4, "migration_barrier_eV": {"r²SCAN": 2.52, "PBEsol": 2.4, "RPBE": 2.26}}}], "result": {"in the perfect crystal": {"migration_barrier_eV": {"r²SCAN": 1.38, "PBEsol": 1.23, "RPBE": 1.26}}, "along [-111]": {"migration_barrier_eV": {"r²SCAN": 2.52, "PBEsol": 2.4, "RPBE": 2.26}}, "along the normal to [-111]": {"migration_barrier_eV": {"r²SCAN": 2.52, "PBEsol": 2.4, "RPBE": 2.26}}, "segregation_energy_eV_negative_if_bound": {"r²SCAN": -5.17, "PBEsol": -4.86, "RPBE": -4.63}, "easiest_top_over_the_lowest_state_in_the_perfect_crystal_eV": {"r²SCAN": -2.64, "PBEsol": -2.46, "RPBE": -2.37}, "easiest_direction_less_the_perfect_crystal_eV": {"r²SCAN": 1.14, "PBEsol": 1.17, "RPBE": 1.01}, "agreement": "The methods agree on the sign. In r²SCAN, PBEsol and RPBE the migration barrier is higher along the interface. They span 0.16 eV, or 14% of the largest.", "with_the_segregation_energy_counted": {"about": "That difference plus the segregation energy is the change in the activation energy of the flux that this defect carries, while it's dilute and in equilibrium with the perfect crystal. A strongly bound one soon fills its sites, and then gains less. Another defect may carry more.", "easiest_direction_less_the_perfect_crystal_eV": {"r²SCAN": -4.03, "PBEsol": -3.69, "RPBE": -3.63}, "agreement": "The methods agree on the sign. In r²SCAN, PBEsol and RPBE that flux has a lower activation energy along the interface. They span 0.40 eV, or 10% of the largest."}, "log10_rates": {"about": "The common logarithm of (kT/h) exp(−E/kT), per second, with that migration barrier as E. The prefactor is assumed, and entropies and correlation are left out, so it may be off by a few powers of ten. It's for a defect that is already there.", "at_100_C": {"easiest direction": {"r²SCAN": -21.1, "PBEsol": -19.5, "RPBE": -17.6, "spread": 3.5}, "perfect crystal": {"r²SCAN": -5.7, "PBEsol": -3.7, "RPBE": -4.1, "spread": 2.0}}, "at_400_C": {"easiest direction": {"r²SCAN": -5.7, "PBEsol": -4.8, "RPBE": -3.8, "spread": 1.9}, "perfect crystal": {"r²SCAN": 2.8, "PBEsol": 3.9, "RPBE": 3.7, "spread": 1.1}}}}, "structures": {"of": "the Mo interstitial, at the interface, relaxed in r²SCAN", "cell_A": [[9.0347, 0.0, 0.0], [4.4959, 7.8367, 0.0], [-0.4958, 0.0552, 24.0466]], "interface_at_z_A": 12.02, "symbols": "Si Si Si Si Si Si Si Si Si Si Si Si Si Si Si Si Si C C C C C C C C C Mo Mo Mo Mo Si Si Si Si Si Si Si Si Si Si Si Si Si Si Si Si Si Si Si Si Si Si Si Si Si Si Si Si Si Si Si Si Si Si Si Si Si Si Si Si Si Si Si Si Si Si Si Si Si C C C C C C C C C Si Si Si Si Si Si Si Si Si C C C C C C C C C Si Si Si Si Si Si Si Si Si C C C C C C C C C Mo Mo Mo Mo Mo Mo Mo Mo Mo Mo Mo Mo Mo Mo Mo Mo Mo Mo Mo Mo Mo", "lowest_form_A": [[2.88, 1.68, 23.28], [9.58, 2.96, 23.5], [7.33, 1.66, 23.64], [5.14, 2.99, 23.62], [5.07, 5.56, 23.64], [11.91, 6.91, 23.2], [9.64, 5.6, 23.67], [7.32, 6.86, 23.5], [4.45, 2.6, 20.82], [7.48, 7.83, 20.81], [5.95, 5.2, 20.93], [1.46, 2.62, 20.82], [4.48, 7.85, 20.84], [2.94, 5.21, 20.77], [7.46, 2.6, 20.94], [10.46, 7.82, 20.77], [8.96, 5.22, 20.91], [2.94, 1.72, 21.39], [5.98, 6.99, 21.56], [4.38, 4.33, 21.5], [9.02, 1.74, 21.56], [11.99, 6.96, 21.32], [10.52, 4.35, 21.49], [5.92, 1.68, 21.5], [8.99, 6.99, 21.49], [7.46, 4.34, 21.49], [0.6, 0.37, 23.58], [5.13, 0.35, 23.55], [2.84, 4.3, 23.55], [7.38, 4.29, 23.73], [8.94, 7.5, 1.71], [2.16, 0.94, 1.69], [4.43, 7.49, 1.68], [6.67, 0.92, 1.74], [6.69, 3.57, 1.8], [4.38, 4.87, 1.74], [2.19, 3.56, 1.71], [8.94, 4.87, 1.8], [10.04, 5.53, 3.97], [7.75, 6.82, 4.0], [5.51, 5.52, 3.98], [12.27, 6.82, 4.0], [7.78, 1.6, 3.97], [5.49, 2.89, 3.98], [3.26, 1.6, 3.96], [10.02, 2.9, 3.99], [2.09, 3.56, 6.22], [8.83, 4.85, 6.24], [6.6, 3.56, 6.23], [4.32, 4.85, 6.25], [4.37, 7.49, 6.21], [6.59, 0.93, 6.26], [8.86, 7.47, 6.24], [2.07, 0.93, 6.22], [3.23, 1.56, 8.37], [9.82, 2.96, 8.39], [7.68, 1.57, 8.56], [5.42, 2.88, 8.52], [5.37, 5.5, 8.52], [12.28, 6.86, 8.33], [9.93, 5.51, 8.47], [7.69, 6.71, 8.49], [7.41, 8.08, 10.52], [-0.03, -0.28, 10.86], [2.33, 6.42, 10.43], [6.43, 1.01, 10.84], [6.47, 3.52, 10.77], [4.26, 4.76, 10.83], [1.91, 2.33, 10.32], [8.62, 4.79, 10.76], [9.14, 5.25, 13.35], [7.67, 2.66, 13.24], [10.68, 7.94, 13.38], [6.15, 5.31, 13.2], [4.62, 2.65, 13.2], [7.62, 7.89, 13.33], [3.19, 5.27, 13.39], [1.63, 2.63, 13.36], [4.64, 7.92, 13.27], [7.63, 4.4, 13.93], [6.14, 1.83, 13.95], [9.14, 7.02, 13.93], [4.68, 4.38, 13.94], [3.13, 1.78, 13.94], [6.12, 7.03, 13.94], [10.66, 4.4, 13.95], [9.15, 1.79, 13.97], [12.17, 7.03, 13.92], [9.08, 7.0, 15.83], [7.58, 4.38, 15.81], [6.1, 1.79, 15.82], [6.08, 7.0, 15.82], [4.61, 4.38, 15.81], [3.08, 1.77, 15.82], [12.11, 7.0, 15.83], [10.6, 4.37, 15.83], [9.1, 1.77, 15.84], [7.57, 6.12, 16.45], [6.09, 3.52, 16.48], [4.58, 0.9, 16.43], [4.57, 6.12, 16.45], [3.08, 3.51, 16.43], [1.57, 0.9, 16.46], [10.59, 6.12, 16.41], [9.08, 3.52, 16.46], [7.59, 0.9, 16.45], [4.53, 0.88, 18.31], [7.52, 6.09, 18.35], [6.04, 3.5, 18.37], [1.52, 0.89, 18.33], [4.52, 6.11, 18.33], [3.02, 3.49, 18.31], [7.55, 0.88, 18.34], [10.53, 6.1, 18.31], [9.03, 3.5, 18.36], [7.52, 7.84, 18.94], [6.0, 5.24, 19.01], [4.52, 2.62, 18.94], [4.52, 7.85, 18.95], [3.0, 5.23, 18.9], [1.5, 2.63, 18.94], [10.52, 7.84, 18.91], [9.03, 5.24, 18.99], [7.53, 2.6, 19.01], [6.68, 6.18, 1.8], [11.2, 6.18, 1.8], [4.42, 2.26, 1.76], [8.95, 2.26, 1.8], [7.76, 4.21, 4.04], [3.25, 4.2, 4.02], [5.51, 0.3, 4.03], [1.0, 0.29, 4.01], [8.85, 2.23, 6.25], [4.34, 2.24, 6.28], [11.11, 6.16, 6.26], [6.58, 6.17, 6.27], [0.94, 0.3, 8.54], [5.45, 0.23, 8.53], [3.09, 4.21, 8.55], [7.68, 4.19, 8.48], [6.4, 5.95, 10.68], [10.93, 4.32, 11.57], [4.3, 2.28, 10.66], [8.57, 2.24, 10.8], [9.28, 7.11, 11.55]], "top_of_the_easiest_route_A": [[2.88, 1.68, 23.28], [9.58, 2.96, 23.5], [7.33, 1.66, 23.64], [5.14, 2.99, 23.62], [5.07, 5.56, 23.64], [11.91, 6.91, 23.2], [9.64, 5.6, 23.67], [7.32, 6.86, 23.5], [4.45, 2.6, 20.82], [7.48, 7.83, 20.81], [5.95, 5.2, 20.93], [1.46, 2.62, 20.82], [4.48, 7.85, 20.84], [2.94, 5.21, 20.77], [7.46, 2.6, 20.94], [10.46, 7.82, 20.77], [8.96, 5.22, 20.91], [2.94, 1.72, 21.39], [5.98, 6.99, 21.56], [4.38, 4.33, 21.5], [9.02, 1.74, 21.56], [11.99, 6.96, 21.32], [10.52, 4.35, 21.49], [5.92, 1.68, 21.5], [8.99, 6.99, 21.49], [7.46, 4.34, 21.49], [0.6, 0.37, 23.58], [5.13, 0.35, 23.55], [2.84, 4.3, 23.55], [7.38, 4.29, 23.73], [9.02, 7.47, 1.71], [2.24, 0.91, 1.67], [4.52, 7.46, 1.68], [6.76, 0.89, 1.74], [6.78, 3.54, 1.8], [4.47, 4.84, 1.74], [2.27, 3.53, 1.7], [9.02, 4.84, 1.8], [10.21, 5.47, 3.97], [7.91, 6.76, 3.99], [5.68, 5.47, 3.98], [12.44, 6.76, 3.97], [7.96, 1.54, 3.98], [5.66, 2.83, 3.98], [3.43, 1.54, 3.97], [10.19, 2.84, 3.97], [2.34, 3.46, 6.22], [9.08, 4.76, 6.23], [6.85, 3.48, 6.23], [4.58, 4.76, 6.23], [4.59, 7.4, 6.21], [6.82, 0.83, 6.2], [9.09, 7.38, 6.26], [2.32, 0.84, 6.22], [3.48, 1.44, 8.44], [10.29, 2.8, 8.52], [7.95, 1.55, 8.36], [5.7, 2.77, 8.44], [5.8, 5.42, 8.58], [12.56, 6.58, 8.34], [10.3, 5.42, 8.4], [7.93, 6.66, 8.56], [9.01, 7.09, 10.65], [2.39, 0.93, 10.71], [3.83, 7.94, 10.23], [6.32, 0.54, 11.25], [6.84, 2.91, 10.62], [4.74, 4.65, 10.75], [2.52, 3.43, 10.8], [9.58, 4.68, 10.56], [8.89, 5.33, 13.27], [7.42, 2.68, 13.3], [10.44, 7.97, 13.45], [5.79, 5.28, 13.39], [4.37, 2.63, 13.18], [7.33, 7.91, 13.27], [2.82, 5.35, 13.19], [1.29, 2.66, 13.25], [4.27, 7.94, 13.43], [7.37, 4.44, 13.89], [5.9, 1.88, 13.99], [8.88, 7.08, 13.88], [4.3, 4.39, 13.9], [2.84, 1.81, 13.88], [5.83, 7.05, 13.94], [10.37, 4.42, 13.89], [8.87, 1.82, 14.04], [11.87, 7.02, 14.06], [8.89, 7.04, 15.8], [7.39, 4.41, 15.83], [5.91, 1.83, 15.85], [5.86, 7.03, 15.84], [4.36, 4.39, 15.8], [2.87, 1.8, 15.77], [11.9, 7.01, 15.89], [10.39, 4.41, 15.78], [8.9, 1.8, 15.89], [7.39, 6.15, 16.43], [5.89, 3.56, 16.47], [4.39, 0.94, 16.42], [4.38, 6.13, 16.46], [2.86, 3.52, 16.42], [1.39, 0.92, 16.45], [10.38, 6.14, 16.44], [8.89, 3.55, 16.47], [7.4, 0.93, 16.5], [4.42, 0.9, 18.3], [7.41, 6.11, 18.35], [5.92, 3.52, 18.37], [1.42, 0.9, 18.32], [4.41, 6.12, 18.34], [2.9, 3.51, 18.3], [7.44, 0.9, 18.36], [10.41, 6.11, 18.32], [8.91, 3.52, 18.36], [7.42, 7.85, 18.94], [5.91, 5.26, 19.01], [4.42, 2.64, 18.94], [4.43, 7.87, 18.95], [2.9, 5.24, 18.9], [1.4, 2.64, 18.94], [10.42, 7.86, 18.91], [8.93, 5.25, 19.0], [7.43, 2.62, 19.02], [6.76, 6.15, 1.79], [11.29, 6.15, 1.78], [4.51, 2.22, 1.76], [9.03, 2.23, 1.79], [7.93, 4.15, 4.03], [3.42, 4.15, 4.01], [5.68, 0.23, 4.01], [1.17, 0.24, 4.01], [9.11, 2.15, 6.26], [4.58, 2.15, 6.24], [11.35, 6.08, 6.22], [6.83, 6.08, 6.27], [1.19, 0.21, 8.51], [5.73, 0.15, 8.49], [3.53, 4.08, 8.48], [8.02, 4.07, 8.49], [7.46, 5.17, 11.2], [11.57, 5.96, 10.63], [4.55, 2.1, 10.61], [9.22, 2.29, 10.82], [5.55, 7.01, 11.6]]}, "notes_on_the_results": {"doubts": ["For the Mo interstitial, at the interface: its lowest form has an atom on another element's site, and might come apart.", "For the Mo interstitial, at the interface: its highest hop along [-111] moves 4 atoms at once, by 6.8 Å in all, in a cell only 9.0 Å wide, so its barrier may depend on that width.", "For the Mo interstitial, at the interface: its highest hop along the normal to [-111] moves 4 atoms at once, by 6.8 Å in all, in a cell only 9.0 Å wide, so its barrier may depend on that width."]}, "run_times": ["search for forms and paths on the learned potential PET-MAD (145 atoms): 7,310 s on 16 vCPUs (AMD EPYC).", "r²SCAN relaxations of forms, paths and saddles in the DFT code, 57 runs (82 to 145 atoms): 63 to 5,715 s each on 8 vCPUs (AMD EPYC, AMD EPYC 9755, Intel Xeon).", "search for forms and paths on the learned potential PET-MAD, 19 runs (82 to 145 atoms): 3 to 2,086 s each on 8 vCPUs (AMD EPYC, Intel Xeon).", "r²SCAN single point, with a search for lower electronic states, in the DFT code, 16 runs (145 atoms): 252 to 1,385 s each on 16 vCPUs (AMD EPYC, Intel Xeon).", "r²SCAN single point, with a search for lower electronic states, in the DFT code, 4 runs (145 to 433 atoms): 29 to 97 s each on one H100.", "PBEsol stresses of the perfect crystal, for its lattice, in the DFT code (3 atoms): 20 s on 16 vCPUs (AMD EPYC).", "PBEsol single point, with a search for lower electronic states, in the DFT code, 2 runs (145 atoms): 226 to 242 s each on 16 vCPUs (Intel Xeon).", "PBEsol single point, with a search for lower electronic states, in the DFT code, 7 runs (145 to 433 atoms): 17 to 35 s each on one H100.", "RPBE stresses of the perfect crystal, for its lattice, in the DFT code (3 atoms): 19 s on 16 vCPUs (AMD EPYC).", "RPBE single point, with a search for lower electronic states, in the DFT code, 2 runs (145 atoms): 173 to 394 s each on 16 vCPUs (Intel Xeon).", "RPBE single point, with a search for lower electronic states, in the DFT code, 7 runs (145 to 433 atoms): 18 to 32 s each on one H100.", "r²SCAN single point, with a search for lower electronic states, in the DFT code (144 atoms): 37 s on one H200.", "PBEsol single point, with a search for lower electronic states, in the DFT code (144 atoms): 16 s on one H200.", "RPBE single point, with a search for lower electronic states, in the DFT code (144 atoms): 18 s on one H200.", "r²SCAN single point, with a search for lower electronic states, in the DFT code, 8 runs (81 to 82 atoms): 231 to 1,290 s each on 8 vCPUs (AMD EPYC, Intel Xeon).", "PBEsol single point, with a search for lower electronic states, in the DFT code, 5 runs (81 to 82 atoms): 78 to 184 s each on 8 vCPUs (AMD EPYC, AMD EPYC 9755, Intel Xeon).", "RPBE single point, with a search for lower electronic states, in the DFT code, 5 runs (81 to 82 atoms): 89 to 215 s each on 8 vCPUs (AMD EPYC, AMD EPYC 9755, Intel Xeon).", "r²SCAN relaxation (82 atoms): 52 s on 8 vCPUs (AMD EPYC).", "rev-vdW-DF2 stresses of the perfect crystal, for its lattice, in the DFT code (3 atoms): 36 s on 16 vCPUs (Intel Xeon).", "rev-vdW-DF2 single point, with a search for lower electronic states, in the DFT code, 2 runs (81 to 82 atoms): 104 to 112 s each on 8 vCPUs (AMD EPYC).", "r²SCAN relaxation (433 atoms): 21 s on one H100.", "rev-vdW-DF2 single point, with a search for lower electronic states, in the DFT code, 2 runs (432 to 433 atoms): 34 to 39 s each on one H100."]}